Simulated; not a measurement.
{"series": "The (0001) films of WC (WC type) with both faces ending in W, with Cl on the upper face", "what_changes": "the thickness", "about": "These values are gathered from the members' own records, and the series may have further members that aren't given here. A pair of members is compared in the methods that have both. The methods disagree on it if two put it in opposite orders, each by more than any stated margin, and it's otherwise too close to tell if one is within that margin. Signs are counted likewise. A percentage is null where the mean size is within the margin. Agreement between methods doesn't show that they're right.", "quantities": [{"quantity": "the ballistic conductance per area along [11-20], in 1/(fΩ m²)", "methods_and_checks": ["Plane-wave DFT in VASP, for perfect, free-standing cuts through the crystal, relaxed in r²SCAN, and scaled to each other method's lattice. The cover has one atom in every 2 repeats of the bare film, or 6.8 per nm². It's perfectly ordered, so it changes the bands but scatters nothing. Its atoms lie 2.9 Å apart, in rows that are 5.1 Å apart and run at 60° to [11-20] and 30° to [1-100]. PBEsol+SOC has spin–orbit coupling. Sizes are nominal. The ballistic conductance counts the open channels at 300 K, and isn't a resistivity. It hasn't been checked against measurements."], "members": [{"member": "0.71 nm, of W6C4Cl", "note": "Cl atoms this close in their rows probably repel one another, so they bind more weakly than in a sparser cover, and their overlap may be much of the change in conductance.", "r²SCAN": 0.516, "PBEsol": 0.594, "RPBE": 0.551, "PBEsol+SOC": 0.562}, {"member": "1.28 nm, of W10C8Cl", "note": "Cl atoms this close in their rows probably repel one another, so they bind more weakly than in a sparser cover, and their overlap may be much of the change in conductance.", "r²SCAN": 0.335, "PBEsol": 0.368, "RPBE": 0.344, "PBEsol+SOC": 0.38}], "agreement": {"margin": 0.008, "all methods": {"on_each_member's_sign": {"agree": 2, "disagree": 0}, "on_each_pair's_order": {"agree": 1, "disagree": 0}}, "PBEsol against r²SCAN": {"on_each_member's_sign": {"agree": 2, "disagree": 0}, "on_each_pair's_order": {"agree": 1, "disagree": 0}, "mean_difference": 0.0555, "mean_absolute_difference_as_percent_of_the_mean_size": 13.0, "mean_absolute_difference_in_changes_between_members_as_percent_of_their_mean_size": 24.9}, "RPBE against r²SCAN": {"on_each_member's_sign": {"agree": 2, "disagree": 0}, "on_each_pair's_order": {"agree": 1, "disagree": 0}, "mean_difference": 0.022, "mean_absolute_difference_as_percent_of_the_mean_size": 5.2, "mean_absolute_difference_in_changes_between_members_as_percent_of_their_mean_size": 14.4}, "PBEsol+SOC against r²SCAN": {"on_each_member's_sign": {"agree": 2, "disagree": 0}, "on_each_pair's_order": {"agree": 1, "disagree": 0}, "mean_difference": 0.0455, "mean_absolute_difference_as_percent_of_the_mean_size": 10.7, "mean_absolute_difference_in_changes_between_members_as_percent_of_their_mean_size": 0.6}}}, {"quantity": "the ballistic conductance per area along [1-100], in 1/(fΩ m²)", "methods_and_checks": ["Plane-wave DFT in VASP, for perfect, free-standing cuts through the crystal, relaxed in r²SCAN, and scaled to each other method's lattice. The cover has one atom in every 2 repeats of the bare film, or 6.8 per nm². It's perfectly ordered, so it changes the bands but scatters nothing. Its atoms lie 2.9 Å apart, in rows that are 5.1 Å apart and run at 60° to [11-20] and 30° to [1-100]. PBEsol+SOC has spin–orbit coupling. Sizes are nominal. The ballistic conductance counts the open channels at 300 K, and isn't a resistivity. It hasn't been checked against measurements."], "members": [{"member": "0.71 nm, of W6C4Cl", "note": "Cl atoms this close in their rows probably repel one another, so they bind more weakly than in a sparser cover, and their overlap may be much of the change in conductance.", "r²SCAN": 0.553, "PBEsol": 0.62, "RPBE": 0.583, "PBEsol+SOC": 0.559}, {"member": "1.28 nm, of W10C8Cl", "note": "Cl atoms this close in their rows probably repel one another, so they bind more weakly than in a sparser cover, and their overlap may be much of the change in conductance.", "r²SCAN": 0.348, "PBEsol": 0.384, "RPBE": 0.36, "PBEsol+SOC": 0.391}], "agreement": {"margin": 0.008, "all methods": {"on_each_member's_sign": {"agree": 2, "disagree": 0}, "on_each_pair's_order": {"agree": 1, "disagree": 0}}, "PBEsol against r²SCAN": {"on_each_member's_sign": {"agree": 2, "disagree": 0}, "on_each_pair's_order": {"agree": 1, "disagree": 0}, "mean_difference": 0.0515, "mean_absolute_difference_as_percent_of_the_mean_size": 11.4, "mean_absolute_difference_in_changes_between_members_as_percent_of_their_mean_size": 15.1}, "RPBE against r²SCAN": {"on_each_member's_sign": {"agree": 2, "disagree": 0}, "on_each_pair's_order": {"agree": 1, "disagree": 0}, "mean_difference": 0.021, "mean_absolute_difference_as_percent_of_the_mean_size": 4.7, "mean_absolute_difference_in_changes_between_members_as_percent_of_their_mean_size": 8.8}, "PBEsol+SOC against r²SCAN": {"on_each_member's_sign": {"agree": 2, "disagree": 0}, "on_each_pair's_order": {"agree": 1, "disagree": 0}, "mean_difference": 0.0245, "mean_absolute_difference_as_percent_of_the_mean_size": 5.4, "mean_absolute_difference_in_changes_between_members_as_percent_of_their_mean_size": 18.0}}}, {"quantity": "the adsorption energy over half a molecule, in eV", "methods_and_checks": ["Plane-wave DFT in VASP, for perfect, free-standing cuts through the crystal, relaxed in r²SCAN, and scaled to each other method's lattice. The cover has one atom in every 2 repeats of the bare film, or 6.8 per nm². It's perfectly ordered, so it changes the bands but scatters nothing. Its atoms lie 2.9 Å apart, in rows that are 5.1 Å apart and run at 60° to [11-20] and 30° to [1-100]. PBEsol+SOC has spin–orbit coupling. Sizes are nominal. The ballistic conductance counts the open channels at 300 K, and isn't a resistivity. It hasn't been checked against measurements."], "members": [{"member": "0.71 nm, of W6C4Cl", "note": "Cl atoms this close in their rows probably repel one another, so they bind more weakly than in a sparser cover, and their overlap may be much of the change in conductance.", "r²SCAN": -2.57, "PBEsol": -2.63, "RPBE": -2.03}, {"member": "1.28 nm, of W10C8Cl", "note": "Cl atoms this close in their rows probably repel one another, so they bind more weakly than in a sparser cover, and their overlap may be much of the change in conductance.", "r²SCAN": -2.65, "PBEsol": -2.69, "RPBE": -2.09}], "agreement": {"margin": 0.03, "all methods": {"on_each_member's_sign": {"agree": 2, "disagree": 0}, "on_each_pair's_order": {"agree": 1, "disagree": 0}}, "PBEsol against r²SCAN": {"on_each_member's_sign": {"agree": 2, "disagree": 0}, "on_each_pair's_order": {"agree": 1, "disagree": 0}, "mean_difference": -0.05, "mean_absolute_difference_as_percent_of_the_mean_size": 1.9, "mean_absolute_difference_in_changes_between_members_as_percent_of_their_mean_size": 25.0}, "RPBE against r²SCAN": {"on_each_member's_sign": {"agree": 2, "disagree": 0}, "on_each_pair's_order": {"agree": 1, "disagree": 0}, "mean_difference": 0.55, "mean_absolute_difference_as_percent_of_the_mean_size": 21.1, "mean_absolute_difference_in_changes_between_members_as_percent_of_their_mean_size": 25.0}}}]}